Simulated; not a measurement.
{"series": "added HX (0.9 per nm², or 1/6 for each (1×1) cell of the unreconstructed face), on bare rutile GeO₂(110)", "what_changes": "the halogen X", "about": "These values are gathered from the members' own records, and the series may have further members that aren't given here. A pair of members is compared in the methods that have both. The methods disagree on it if two put it in opposite orders, each by more than any stated margin, and it's otherwise too close to tell if one is within that margin. Signs are counted likewise. A percentage is null where the mean size is within the margin. Agreement between methods doesn't show that they're right.", "quantities": [{"quantity": "the mean energy of HX(g) → HX(surface, split or whole), in eV", "methods_and_checks": ["r²SCAN+rVV10, on the lowest structures that a search on learned potentials and DFT's relaxations found. A mean or a change counts from the starting surface. RPBE, rev-vdW-DF2 and HSE06 are single points on the r²SCAN+rVV10 structures and lattice, and of those only rev-vdW-DF2 has dispersion. The cell keeps the untreated lattice, so a modified layer can be strained. Energies have no zero-point, thermal or spin–orbit terms, and none is a barrier. These values haven't been checked against measurements."], "members": [{"member": "F", "note": "The added atoms lie on the surface, and break none of its back bonds. Still whole: 0 of the 1 HF.", "r²SCAN+rVV10": -1.94, "RPBE": -1.09, "rev-vdW-DF2": -1.6, "HSE06": -1.63}, {"member": "Cl", "note": "The added atoms lie on the surface, and break none of its back bonds. Still whole: 0 of the 1 HCl.", "r²SCAN+rVV10": -1.84, "RPBE": -0.93, "rev-vdW-DF2": -1.58, "HSE06": -1.5}, {"member": "Br", "note": "The added atoms lie on the surface, and break none of its back bonds. Still whole: 0 of the 1 HBr.", "r²SCAN+rVV10": -1.91, "RPBE": -0.98, "rev-vdW-DF2": -1.65, "HSE06": -1.55}], "agreement": {"margin": 0.03, "all methods": {"on_each_member's_sign": {"agree": 3, "disagree": 0}, "on_each_pair's_order": {"agree": 1, "disagree": 1, "too_close_to_tell": 1}}, "RPBE against r²SCAN+rVV10": {"on_each_member's_sign": {"agree": 3, "disagree": 0}, "on_each_pair's_order": {"agree": 2, "disagree": 0, "too_close_to_tell": 1}, "mean_difference": 0.897, "mean_absolute_difference_as_percent_of_the_mean_size": 47.3, "mean_absolute_difference_in_changes_between_members_as_percent_of_their_mean_size": 80.0}, "rev-vdW-DF2 against r²SCAN+rVV10": {"on_each_member's_sign": {"agree": 3, "disagree": 0}, "on_each_pair's_order": {"agree": 1, "disagree": 0, "too_close_to_tell": 2}, "mean_difference": 0.287, "mean_absolute_difference_as_percent_of_the_mean_size": 15.1, "mean_absolute_difference_in_changes_between_members_as_percent_of_their_mean_size": 80.0}, "HSE06 against r²SCAN+rVV10": {"on_each_member's_sign": {"agree": 3, "disagree": 0}, "on_each_pair's_order": {"agree": 2, "disagree": 0, "too_close_to_tell": 1}, "mean_difference": 0.337, "mean_absolute_difference_as_percent_of_the_mean_size": 17.8, "mean_absolute_difference_in_changes_between_members_as_percent_of_their_mean_size": 50.0}}}, {"quantity": "the rise of the vacuum level over the slab's inside, in eV", "methods_and_checks": ["r²SCAN+rVV10, on the lowest structures that a search on learned potentials and DFT's relaxations found. A mean or a change counts from the starting surface. RPBE, rev-vdW-DF2 and HSE06 are single points on the r²SCAN+rVV10 structures and lattice, and of those only rev-vdW-DF2 has dispersion. The cell keeps the untreated lattice, so a modified layer can be strained. Energies have no zero-point, thermal or spin–orbit terms, and none is a barrier. These values haven't been checked against measurements."], "members": [{"member": "F", "r²SCAN+rVV10": -0.1, "RPBE": -0.08, "rev-vdW-DF2": -0.09, "HSE06": -0.09}, {"member": "Cl", "r²SCAN+rVV10": -0.12, "RPBE": -0.09, "rev-vdW-DF2": -0.12, "HSE06": -0.13}, {"member": "Br", "r²SCAN+rVV10": -0.13, "RPBE": -0.11, "rev-vdW-DF2": -0.15, "HSE06": -0.14}], "agreement": {"margin": 0.03, "all methods": {"on_each_member's_sign": {"agree": 3, "disagree": 0}, "on_each_pair's_order": {"agree": 0, "disagree": 0, "too_close_to_tell": 3}}, "RPBE against r²SCAN+rVV10": {"on_each_member's_sign": {"agree": 3, "disagree": 0}, "on_each_pair's_order": {"agree": 0, "disagree": 0, "too_close_to_tell": 3}, "mean_difference": 0.0233, "mean_absolute_difference_as_percent_of_the_mean_size": 20.0, "mean_absolute_difference_in_changes_between_members_as_percent_of_their_mean_size": null}, "rev-vdW-DF2 against r²SCAN+rVV10": {"on_each_member's_sign": {"agree": 3, "disagree": 0}, "on_each_pair's_order": {"agree": 0, "disagree": 0, "too_close_to_tell": 3}, "mean_difference": -0.00333, "mean_absolute_difference_as_percent_of_the_mean_size": 8.6, "mean_absolute_difference_in_changes_between_members_as_percent_of_their_mean_size": null}, "HSE06 against r²SCAN+rVV10": {"on_each_member's_sign": {"agree": 3, "disagree": 0}, "on_each_pair's_order": {"agree": 0, "disagree": 0, "too_close_to_tell": 3}, "mean_difference": -0.00333, "mean_absolute_difference_as_percent_of_the_mean_size": 8.6, "mean_absolute_difference_in_changes_between_members_as_percent_of_their_mean_size": null}}}]}